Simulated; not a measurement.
{"film": "amorphous Sn–Zn oxide (Sn:Zn = 2:1)", "defect": "one H in an oxygen vacancy", "series": "Single H atoms in oxygen vacancies in amorphous Sn–Zn oxide (Sn:Zn = 2:1), from site to site", "method": "Plane-wave PAW DFT in our DFT code, at the one k-point (¼, ¼, ¼) and at the film's own fixed lattice. r²SCAN found the structures, with the middle of a smooth cutoff at 330 eV in the searches and then at 540 eV. HSE06, DD-PBE0 and HISS are single points at those structures, at 510 eV. DD-PBE0 has 1/ε∞ = 0.261 of exact exchange, by the film's calculated ε∞, and HISS is a double range-separated hybrid. An even number of electrons was relaxed without spin, and then tested for a lower magnetic state in r²SCAN, but in the hybrids only at saddles with a narrow gap. \"HSE06, relaxed\" is no single point, but has each structure converged again in HSE06. At each charge DFT relaxed starting structures about the site, and for a full shell that stayed there a learned potential proposed more. The lowest form at the site was taken, which needn't be the lowest in the cell. Where hops were searched, it then settled, step by step, into any lower minimum that it reaches with its electrons kept, either over less than 0.2 eV or, if that minimum is no hop away, by a way no higher than its lowest hop. Values are for the settled form unless they say otherwise. Only forms with the H on metal were searched, and a hydroxyl beside trapped electrons may lie lower, as one did by 1.1 eV in r²SCAN in a cell of amorphous SnO₂. Further electrons count as the defect's if a metal within 4.2 Å of the H has a good share of them, so their trap may be a new bond beside it. Some starts at −1 moved metals, an O or the H by 1 to 3 Å to make room for one, and how fast such a form arises is unknown. The learned potential followed up only the first round of those starts, and only where that gave a new or lower form. A hop moves an O or H by over 1.5 Å to another site, or changes what an H is bonded to. It keeps any trapped electrons at every minimum and saddle on its way, and in r²SCAN has a barrier back of at least 0.15 eV. Its barrier is r²SCAN's highest saddle over the start, with no zero-point energy or correction for images. Where it has several, those within 0.1 eV of that one were tested too, and some lower ones, as where its prefactor is large. Its rate adds the waiting time over any of them that lengthens the wait by a quarter or more in some method. An untested one may still be the slowest. A rate is along that one way, and counts no time in any minimum but the start. A hop's end may fall further. A single hop may be undone, so these aren't the activation energies of diffusion. Climbing-image nudged elastic bands (NEBs) ran towards the likeliest neighbouring minima. A saddle was sought at each hump, and any that converged was relaxed down both sides, until saddles, or NEBs with no hump, joined the two ends, or a few rounds had run. The lowest hops found are given, with each sort of end in turn. Rates are from harmonic transition-state theory with quantum modes and no thermal expansion, times Skodje and Truhlar's tunnelling factor for a parabolic barrier. A prefactor is one saddle's rate divided by exp(−barrier/kT), so it includes the zero-point energy, which the barrier leaves out. Every method's rate has r²SCAN's prefactor, in which any other mode within 15 cm⁻¹ of zero counts as 15. The modes are the whole cell's, at the lower cutoff. Structures and charges are r²SCAN's. A metal counts as bonded to O and to H within 2.6 and 2.35 Å for Sn and 2.5 and 2.25 Å for Zn. A bond to O is broken or made if it passes that by 0.15 Å on both sides. Coordinates are in Å from the O, the vacant site, the H or the middle of two H.", "film's_making": "The film is modelled by 6 cubic and periodic cells of 152 atoms, with no surface and no hydrogen of their own. They're fully oxidised (Sn at +4, Zn at +2), so no cation dopes them, and they have no carriers. A learned potential cooled each from a melt, at 30 K/ps from 1,900 to 700 K, at no pressure. Its cations began mixed at random, and cells so small can't show whether they would separate. r²SCAN relaxed the cells to zero pressure, though a cube keeps a shear stress, mostly of 1 to 2 GPa, and aged them: it put a vacancy (neutral, and +2) or a proton at each O, or a hydride beside each metal atom, relaxed, undid that and relaxed again, and kept forms that were over 0.04 eV lower with no O–O or metal–metal bond. A wider search can still find lower ones. A sputtered or ALD film isn't made so, and its structure may differ.", "known_errors": "A random sample of defects was repeated, across some tens of amorphous oxides of In or Sn with various other cations. At the same structures, 55 r²SCAN barriers differed in VASP by 0.04 eV (root mean square; 5% of their mean). Against the RPA at the same structures, 227 barriers differed by 14% of their mean in r²SCAN, 8% in HSE06, 7% in DD-PBE0 and 18% in HISS (root mean squares). On average r²SCAN's were 7% lower, and HISS's 7% higher. The following tests are of the same methods in amorphous In–Ga–Zn oxides, and not in this film. At 34 sites r²SCAN's search was repeated with twice the effort and another seed. Of their 50 lowest barriers, 37 stayed within 0.05 eV. The rest moved by a median of 24%, and three several-fold, mostly as the defect began in another form. At the full cutoff and with opposite finite differences, 12 hops' r²SCAN prefactors moved by 0.08 of a decade (root mean square; 20%), but the harmonic approximation itself wasn't tested. Converged again in cells eight times as large, in r²SCAN at the lower cutoff, 61 barriers moved by 0.10 eV (root mean square; 12% of their mean), and most where the defect rearranges the film widely. Nine more had saddles whose filled level lay over r²SCAN's conduction edge or within 0.3 eV of it, and at least four of those ionised. Even with their electrons kept at the defect, the nine fell by 25% on average (17% in HSE06 at those structures), and two by over 75%.", "lab_check": "Nothing that this method gives for defects in this film has been checked against measurements. Against six measured amorphous oxides with Sn or Mg, HSE06's gaps were on average 31% too narrow, and HISS's and DD-PBE0's 12 and 15% off (root mean squares). What follows is of the same method in oxides of In, Ga and Zn alone. We found no measured barrier or rate that is known to be this defect's, so these values are unchecked. Models of films' anneals and transistors' drift that were built on like calculations have missed their tests against measurements.", "cell": {"atoms": "Sn38 Zn19 O95", "side_Å": 12.23, "film's_density_g/cm³": 6.33}, "site": "cell 4, site 80 (Sn2Zn), an O that was chosen at random, apart from its cell's others", "charges": [{"charge": "+1", "start": {"vacant_O_site_in_the_perfect_film,_which_isn't_the_chosen_one": {"its_metals_(and_how_many_O_each_has)": "Zn at 1.99 Å (4 O), Sn at 2.04 Å (6 O), Sn at 2.05 Å (6 O)", "Bader_charge_e": -1.28, "electron's_potential_energy_over_the_mean_at_O_eV": 0.51}, "hydrogen_is": "H on metal", "hydrogen": [{"nearest_O_Å": 2.381, "its_metals": "Sn at 1.79 Å (5 O), Zn at 2.11 Å (4 O)", "Bader_charge_e": -0.43}]}, "search": "59 relaxations at neighbouring places, 20 NEBs and 28 saddles", "ionising": "It can give electrons to the conduction band, as it becomes a hydroxyl. In r²SCAN the lowest such way found has its top 0.63 eV over the start. That is only an upper bound, and has no rate, since the band lies well over its true edge at this k-point. That way is lower than any hop that was found at this charge, so in r²SCAN it would probably ionise first.", "hops": [{"hop": "the O about the H rearrange", "saddles_on_the_way": 2, "at_the_highest": "a rearrangement on the way", "H_moves_Å": [0.2], "film's_change": {"furthest_move": "O by 1.88 Å", "move_over_0.5_Å": "3 O and 1 Zn", "bonds_broken": "4 Sn–O and 2 Zn–O", "bonds_made": "3 Sn–O and 4 Zn–O"}, "saddle": {"its_unstable_mode_moves_most": "O", "hydrogen": [{"nearest_O_Å": 2.529, "its_metals": "Sn at 1.92 Å (5 O), Zn at 1.99 Å (3 O)", "Bader_charge_e": -0.48}], "moving_O's_metals": "Sn at 1.98 Å (5 O), Sn at 1.98 Å (6 O)", "atoms_within_3.5_Å_of_the_moving_O_xyz": "O 0.00 0.00 0.00; Sn 0.93 -1.52 -0.85; Sn -0.22 1.97 -0.04; O -1.19 -1.94 -0.94; O -2.18 1.23 -0.14; O 2.57 -0.44 -0.27; Sn -2.21 -0.20 -1.51; O 1.21 1.45 -2.04; H 1.45 -2.07 1.49; O -0.95 2.21 1.87; Zn 1.96 -0.36 2.37; O -0.87 -0.46 2.99; O 1.60 2.83 0.11; Sn -2.44 0.84 2.03; O 1.66 1.55 2.61; Sn 3.00 1.55 -0.85; O 1.49 -1.40 -2.83", "imaginary_wavenumber_cm⁻¹": 118}, "end": {"hydrogen_is": "H on metal", "hydrogen": [{"nearest_O_Å": 2.52, "its_metals": "Sn at 1.91 Å (5 O), Zn at 2.10 Å (3 O)", "Bader_charge_e": -0.47}]}, "end_over_the_start_eV": {"r²SCAN": 0.51, "HSE06": 0.58, "DD-PBE0": 0.59, "HISS": 0.74, "HSE06, relaxed": 0.56}, "barrier_eV": {"r²SCAN": 0.82, "HSE06": 0.89, "DD-PBE0": 0.9, "HISS": 1.08, "HSE06, relaxed": 0.86}, "barrier's_range_across_methods": {"eV": 0.26, "percent_of_their_mean": 29}, "zero-point_change_eV": -0.06, "rates": {"100 °C": {"prefactor_THz": 120.0, "log10_of_the_rate_per_second": {"r²SCAN": 3.0, "HSE06": 2.1, "DD-PBE0": 1.9, "HISS": -0.5, "HSE06, relaxed": 2.5}, "range_in_decades": 3.5, "H's_rate_over_D's": 1.2}, "250 °C": {"prefactor_THz": 86.0, "log10_of_the_rate_per_second": {"r²SCAN": 6.1, "HSE06": 5.4, "DD-PBE0": 5.3, "HISS": 3.5, "HSE06, relaxed": 5.7}, "range_in_decades": 2.5, "H's_rate_over_D's": 1.1}, "400 °C": {"prefactor_THz": 75.0, "log10_of_the_rate_per_second": {"r²SCAN": 7.8, "HSE06": 7.2, "DD-PBE0": 7.1, "HISS": 5.8, "HSE06, relaxed": 7.5}, "range_in_decades": 2.0, "H's_rate_over_D's": 1.1}}}, {"hop": "from H on metal to a hydroxyl", "saddles_on_the_way": 2, "H_moves_Å": [3.1], "film's_change": {"furthest_move": "Zn by 1.11 Å", "move_over_0.5_Å": "3 Zn, 3 O and 3 Sn", "bonds_broken": "4 Sn–O and 2 Zn–O", "bonds_made": "5 Sn–O and 5 Zn–O"}, "saddle": {"its_unstable_mode_moves_most": "H", "hydrogen": [{"nearest_O_Å": 1.939, "its_metals": "Sn at 1.68 Å (5 O)", "Bader_charge_e": -0.15}], "atoms_within_3.5_Å_of_the_moving_H_xyz": "H 0.00 0.00 0.00; Sn 1.13 0.07 -1.23; O -1.70 -0.38 -0.84; O 1.41 1.97 0.31; O 1.44 -2.07 -0.73; Zn -1.66 -0.66 2.14; O -1.65 2.24 -0.34; O -0.86 1.11 2.64; O 3.02 0.57 -1.11; Sn -2.41 1.15 -1.90; Zn 1.99 1.56 2.11; O 1.05 2.35 -2.05; O -1.65 -2.66 1.07; Sn -2.36 -2.20 -0.73; Sn -0.01 3.38 -0.27", "imaginary_wavenumber_cm⁻¹": 284}, "end": {"hydrogen_is": "a hydroxyl", "hydrogen": [{"nearest_O_Å": 0.99, "next_O_Å": 2.45, "between_those_O_Å": 2.77, "nearest_O's_metals": "Sn at 2.04 Å (5 O), Sn at 2.16 Å (6 O)", "Bader_charge_e": 0.52}], "trapped_electrons": {"of_the_highest_filled_level": "Sn with 5 O has 21% (and gains 0.91 e)"}}, "end_over_the_start_eV": {"r²SCAN": 0.32, "HSE06": 0.2, "DD-PBE0": 0.23, "HISS": 0.35, "HSE06, relaxed": 0.16}, "barrier_eV": {"r²SCAN": 1.69, "HSE06": 1.67, "DD-PBE0": 1.67, "HISS": 1.72, "HSE06, relaxed": 1.66}, "barrier's_range_across_methods": {"eV": 0.06, "percent_of_their_mean": 3}, "zero-point_change_eV": -0.02, "rates": {"100 °C": {"prefactor_THz": 110.0, "log10_of_the_rate_per_second": {"r²SCAN": -8.8, "HSE06": -8.5, "DD-PBE0": -8.6, "HISS": -9.2, "HSE06, relaxed": -8.4}, "range_in_decades": 0.8, "H's_rate_over_D's": 1.2}, "250 °C": {"prefactor_THz": 120.0, "log10_of_the_rate_per_second": {"r²SCAN": -2.2, "HSE06": -2.0, "DD-PBE0": -2.0, "HISS": -2.5, "HSE06, relaxed": -2.0}, "range_in_decades": 0.6, "H's_rate_over_D's": 1.2}, "400 °C": {"prefactor_THz": 130.0, "log10_of_the_rate_per_second": {"r²SCAN": 1.5, "HSE06": 1.6, "DD-PBE0": 1.6, "HISS": 1.2, "HSE06, relaxed": 1.6}, "range_in_decades": 0.4, "H's_rate_over_D's": 1.2}}, "notes": ["At the end, in r²SCAN, the highest filled level lies over the conduction edge or within 0.3 eV of it, so in a larger cell the band may take its electrons."]}]}], "note_on_the_runs": "A run of rough relaxations has up to four, with the time of all and the steps of the longest.", "run_times": ["rough r²SCAN relaxations of a search, in our DFT code, 18 runs (152 atoms): 408 to 1,505 s each on 4 vCPUs (AMD EPYC, AMD EPYC 9755, Intel Xeon).", "rough r²SCAN bands, with their saddles and descents, in our DFT code, 20 runs (152 atoms): 353 to 3,695 s each on 4 vCPUs (AMD EPYC, AMD EPYC 9755, Intel Xeon).", "r²SCAN saddle search and single point, in our DFT code, 3 runs (152 atoms): 209 to 430 s each on 8 vCPUs (AMD EPYC 9755).", "single points in HSE06, DD-PBE0, HISS, with the search for lower states, in our DFT code, 4 runs (152 atoms): 34 to 35 s each on one H100.", "HSE06 saddle search and single point, in our DFT code, 2 runs (152 atoms): 30 to 34 s each on one H100.", "r²SCAN relaxation and single point, in our DFT code, 2 runs (152 atoms): 324 to 444 s each on 8 vCPUs (AMD EPYC 9755, Intel Xeon).", "HSE06 relaxation and single point, in our DFT code, 2 runs (152 atoms): 20 to 24 s each on one H100.", "the whole cell's rough r²SCAN force constants, by finite differences, in our DFT code, 3 runs (152 atoms): 139 to 153 s each on one H100."]}